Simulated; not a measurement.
{"series": "Competing phases: a (110) superlattice of rock-salt MgO and BeO, stress-free", "what_changes": "the number of planes of each", "about": "These values are gathered from the members' own records, and the series may have further members that aren't given here. A pair of members is compared in the methods that have both. The methods disagree on it if two put it in opposite orders, each by more than any stated margin, and it's otherwise too close to tell if one is within that margin. Signs are counted likewise. A percentage is null where the mean size is within the margin. Agreement between methods doesn't show that they're right.", "quantities": [{"quantity": "its energy over the compounds into which it could split, in meV per formula unit", "methods_and_checks": ["DFT in VASP at 0 K, in small ordered cells, from structures that the learned potential PET-MAD proposed. Each functional has its own relaxations, but for HSE06, which is on the r²SCAN+rVV10 structures. For such cells it has no check against measurements."], "members": [{"member": "7 and 1", "r²SCAN+rVV10": 129.1, "PBEsol": 126.2, "LDA": 133.0, "HSE06": 126.9}, {"member": "5 and 1", "r²SCAN+rVV10": 171.3, "PBEsol": 167.7, "LDA": 176.8, "HSE06": 168.1}, {"member": "3 and 1", "r²SCAN+rVV10": 255.0, "PBEsol": 250.0, "LDA": 263.8, "HSE06": 250.1}, {"member": "2 and 1", "r²SCAN+rVV10": 310.0, "PBEsol": 305.5, "LDA": 325.0, "HSE06": 301.6}, {"member": "4 and 2", "r²SCAN+rVV10": 190.9, "PBEsol": 193.9, "LDA": 212.0, "HSE06": 184.1}, {"member": "1 and 1", "note": "From one start PBEsol relaxed the rock-salt cell into another structure, 200 meV per formula unit lower.", "r²SCAN+rVV10": 483.3, "PBEsol": 471.0, "LDA": 505.7, "HSE06": 459.2}, {"member": "2 and 2", "note": "From some starts the learned potential relaxed the rock-salt cell into another structure, which it put about 203 meV per formula unit lower, so that cell is probably only metastable.", "r²SCAN+rVV10": 431.3, "PBEsol": 428.5, "LDA": 456.3, "HSE06": 421.7}], "agreement": {"margin": 1.5, "all methods": {"on_each_member's_sign": {"agree": 7, "disagree": 0}, "on_each_pair's_order": {"agree": 21, "disagree": 0}}, "PBEsol against r²SCAN+rVV10": {"on_each_member's_sign": {"agree": 7, "disagree": 0}, "on_each_pair's_order": {"agree": 21, "disagree": 0}, "mean_difference": -4.01, "mean_absolute_difference_as_percent_of_the_mean_size": 1.7, "mean_absolute_difference_in_changes_between_members_as_percent_of_their_mean_size": 3.0}, "LDA against r²SCAN+rVV10": {"on_each_member's_sign": {"agree": 7, "disagree": 0}, "on_each_pair's_order": {"agree": 21, "disagree": 0}, "mean_difference": 14.5, "mean_absolute_difference_as_percent_of_the_mean_size": 5.2, "mean_absolute_difference_in_changes_between_members_as_percent_of_their_mean_size": 6.4}, "HSE06 against r²SCAN+rVV10": {"on_each_member's_sign": {"agree": 7, "disagree": 0}, "on_each_pair's_order": {"agree": 21, "disagree": 0}, "mean_difference": -8.46, "mean_absolute_difference_as_percent_of_the_mean_size": 3.0, "mean_absolute_difference_in_changes_between_members_as_percent_of_their_mean_size": 4.8}}}]}